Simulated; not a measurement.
{"title": "Ordered monolayers of R–COOH (R = butyl) on bare Cu(111)", "method": "Plane-wave PAW DFT in VASP 6.6.1, at 0 K with no vibrations. rev-vdW-DF2 relaxed the structures, and r²SCAN+rVV10, optB88-vdW and BEEF-vdW are single points on those. The three vdW-DFs use VASP's recommended PAW datasets at 500 eV, and r²SCAN+rVV10 harder ones at 600 eV. The single points have real-space projectors, a dipole correction and on a metal a finer mesh of k-points than the relaxations. Smearing is Gaussian, of 0.15 eV on a metal and otherwise 0.03, and energies are extrapolated to none. At each density, rigid molecules with extended chains were packed from random starts, the learned potential PET-MAD-S with D3 relaxed and varied the best of those, and DFT relaxed the lowest few. The free molecule is the lowest of up to four conformers, with its chain extended.", "known_errors": "This kind of calculation missed our marks against measured monolayers, each of which was compared at its measured density, or else at the one with the lowest energy per molecule. For 33 layers the change of work function was off by 0.5 to 0.6 eV (69 to 87%, by the functional), mostly too negative, which is about as poor as guessing one value. Only 8 of those were measured from a clean face, and there rev-vdW-DF2 was off by 0.4 eV (56%). The tilts of 22 were off by 23° (109%), mostly too large. The thicknesses of 13 were off by 18%, and the densities of 18 by 19%, both mostly too small. The energies are unchecked. A second, harder search of 55 random layers found a packing over 0.1 eV lower for 3 of them, by up to 0.3 eV (16%). It moved their changes of work function, which depend strongly on the packing, by about 0.14 eV (12%) on average, and by up to 1.6 eV. Finer k-points moved 16 layers' energies by at most 0.02 eV (0.3% on average). The layer is a perfect crystal with at most three molecules in its cell, on a flat face. So small a cell can space the heads unevenly, which overstates a layer's crowding. A real layer has disordered chains, domains and pinholes, and may rebuild the face, as thiolates do on Cu, Ag and Au by binding adatoms. The search started from the stated form of the head, with acidic protons free to move, so another form may be lower. No barrier to forming the layer, or to its falling apart, was calculated. The energies leave out the entropy that a gas loses on binding, and any solvent, so they don't by themselves say which density forms. ", "face": {"name": "bare Cu(111)", "made": "The slab was cut from the bulk crystal, with 4 atomic layers. The lowest 2 are held at the bulk's places. It keeps the lattice constants of r²SCAN+rVV10, and was relaxed again in each layer's own cell."}, "molecule": {"formula": "C₅H₁₀O₂", "smiles": "OC(=O)CCCC", "R": "butyl"}, "equation": "R–COOH → RCOO* + ½ H₂", "notation": "* marks what is on the face, and a negative energy is downhill from the clean face and the gas. A tilt is from the face's normal, and the thickness runs from the clean face's highest atom to each molecule's highest, both other than H, and is averaged over the cell's molecules. The change of work function is that of the vacuum level over the face, against that under the slab.", "layers": [{"molecules_per_nm²": 5.21, "area_per_molecule_Å²": 19.2, "molecules_in_the_cell": 2, "k_points": "5×10", "energy_of_the_equation_per_molecule_eV": {"rev-vdW-DF2": -0.85, "r²SCAN+rVV10": -1.07, "optB88-vdW": -1.1, "BEEF-vdW": -0.54}, "energy_per_area_in_rev-vdW-DF2_eV_per_nm²": -4.4, "change_of_work_function_eV": {"rev-vdW-DF2": -1.06, "r²SCAN+rVV10": -1.11, "optB88-vdW": -0.99, "BEEF-vdW": -0.87}, "work_function_of_the_clean_slab_eV": {"rev-vdW-DF2": 5.07, "r²SCAN+rVV10": 4.95, "optB88-vdW": 5.08, "BEEF-vdW": 4.99}, "tilt_of_each_tail_degrees": [29, 30], "thickness_Å": 7.2, "gauche_bonds_within_the_cell's_tails": 0, "each_molecule's_bonds_to_the_face_Å": ["O–Cu 2.01, O–Cu 2.01", "O–Cu 1.98, O–Cu 2.01"], "packings_relaxed_with_the_potential": 80, "DFT's_other_packings_above_it_eV_per_molecule": [0.11]}, {"molecules_per_nm²": 4.55, "area_per_molecule_Å²": 22.0, "molecules_in_the_cell": 1, "k_points": "8×9", "energy_of_the_equation_per_molecule_eV": {"rev-vdW-DF2": -0.89, "r²SCAN+rVV10": -1.1, "optB88-vdW": -1.13, "BEEF-vdW": -0.65}, "energy_per_area_in_rev-vdW-DF2_eV_per_nm²": -4.0, "change_of_work_function_eV": {"rev-vdW-DF2": -1.1, "r²SCAN+rVV10": -1.15, "optB88-vdW": -1.07, "BEEF-vdW": -0.91}, "work_function_of_the_clean_slab_eV": {"rev-vdW-DF2": 5.07, "r²SCAN+rVV10": 4.94, "optB88-vdW": 5.09, "BEEF-vdW": 4.97}, "tilt_of_each_tail_degrees": [41], "thickness_Å": 6.9, "gauche_bonds_within_the_cell's_tails": 0, "each_molecule's_bonds_to_the_face_Å": ["O–Cu 1.98, O–Cu 2.01"], "packings_relaxed_with_the_potential": 69, "DFT's_other_packings_above_it_eV_per_molecule": [0.06, 0.07]}, {"molecules_per_nm²": 3.64, "area_per_molecule_Å²": 27.4, "molecules_in_the_cell": 1, "k_points": "7×10", "energy_of_the_equation_per_molecule_eV": {"rev-vdW-DF2": -0.88, "r²SCAN+rVV10": -1.1, "optB88-vdW": -1.11, "BEEF-vdW": -0.61}, "energy_per_area_in_rev-vdW-DF2_eV_per_nm²": -3.2, "change_of_work_function_eV": {"rev-vdW-DF2": -0.92, "r²SCAN+rVV10": -0.98, "optB88-vdW": -0.87, "BEEF-vdW": -0.77}, "work_function_of_the_clean_slab_eV": {"rev-vdW-DF2": 5.07, "r²SCAN+rVV10": 4.95, "optB88-vdW": 5.08, "BEEF-vdW": 4.99}, "tilt_of_each_tail_degrees": [62], "thickness_Å": 5.6, "gauche_bonds_within_the_cell's_tails": 0, "each_molecule's_bonds_to_the_face_Å": ["O–Cu 1.99, O–Cu 2.00"], "packings_relaxed_with_the_potential": 64, "DFT's_other_packings_above_it_eV_per_molecule": [0.05, 0.06]}], "between_the_densities": {"molecules_per_nm²_with_the_lowest_energy_per_molecule": {"rev-vdW-DF2": 4.55, "r²SCAN+rVV10": 3.64, "optB88-vdW": 4.55, "BEEF-vdW": 4.55}, "one_density_is_within_0.05_eV_of_the_lowest_in_every_method": true, "energy_of_each_added_molecule_eV": {"from 3.64 to 4.55 per nm²": {"rev-vdW-DF2": -0.9, "r²SCAN+rVV10": -1.1, "optB88-vdW": -1.2, "BEEF-vdW": -0.8}, "from 4.55 to 5.21 per nm²": {"rev-vdW-DF2": -0.6, "r²SCAN+rVV10": -0.9, "optB88-vdW": -0.9, "BEEF-vdW": 0.3}}, "note": "An added molecule's energy is a small difference between two layers, which magnifies their errors several times."}, "structure_of_one_layer": {"molecules_per_nm²": 4.55, "cell_Å": [[-2.518, 4.36, 0.0], [-3.776, -2.18, 0.0], [0.0, 0.0, 36.0]], "atoms_Å": ["Cu -2.52 1.45 1.00 held", "Cu -1.26 0.73 3.06 held", "Cu 0.03 0.01 5.12", "Cu -5.02 1.49 7.26", "Cu -1.26 -0.73 1.00 held", "Cu -2.52 2.91 3.06 held", "Cu -1.26 2.20 5.15", "Cu -3.74 -0.71 7.13", "Cu -3.78 -0.73 1.00 held", "Cu -2.52 -1.45 3.06 held", "Cu -3.76 2.17 5.18", "Cu -2.48 1.44 7.31", "Cu -5.04 1.45 1.00 held", "Cu -3.78 0.73 3.06 held", "Cu -2.49 0.03 5.14", "Cu -1.23 -0.71 7.14", "O -2.22 1.51 9.30", "C -1.86 2.60 9.85", "O -1.55 3.67 9.23", "C -1.73 2.63 11.36", "C -2.02 3.99 11.99", "C -1.71 4.02 13.49", "C -1.98 5.39 14.11", "H -0.68 2.34 11.57", "H -2.36 1.83 11.78", "H -1.42 4.76 11.47", "H -3.08 4.25 11.81", "H -2.31 3.25 14.01", "H -0.65 3.75 13.64", "H -1.71 5.41 15.18", "H -1.39 6.18 13.60", "H -3.04 5.66 14.03"]}, "run_times": ["rev-vdW-DF2 relaxation of a molecule in VASP, with the learned potential PET-MAD-S choosing the steps, 2 runs (17 atoms): 191 to 204 s each on 32 vCPUs (AMD EPYC).", "single points of a molecule in VASP, in rev-vdW-DF2, optB88-vdW, BEEF-vdW (17 atoms): 233 s on 32 vCPUs (AMD EPYC).", "single points of a molecule in VASP, in r²SCAN+rVV10 (17 atoms): 247 s on 32 vCPUs (Intel Xeon).", "rev-vdW-DF2 relaxation of a molecule in VASP, with the learned potential PET-MAD-S choosing the steps (2 atoms): 160 s on 8 vCPUs (AMD EPYC).", "single points of a molecule in VASP, in rev-vdW-DF2, optB88-vdW, BEEF-vdW (2 atoms): 206 s on 8 vCPUs (AMD EPYC).", "single points of a molecule in VASP, in r²SCAN+rVV10 (2 atoms): 183 s on 8 vCPUs (AMD EPYC).", "search over packings with the learned potential PET-MAD-S and D3 (60 atoms): 353 s on 32 vCPUs (AMD EPYC).", "rev-vdW-DF2 relaxation in VASP, with the learned potential PET-MAD-S choosing the steps, 3 runs (60 atoms): 1,783 to 3,906 s each on 32 vCPUs (AMD EPYC, Intel Xeon).", "rev-vdW-DF2 relaxation in VASP, with the learned potential PET-MAD-S choosing the steps, 14 runs (16 to 36 atoms): 527 to 3,535 s each on 16 vCPUs (AMD EPYC, Intel Xeon).", "single points in VASP, in rev-vdW-DF2, optB88-vdW, BEEF-vdW (60 atoms): 2,212 s on 32 vCPUs (AMD EPYC).", "single points in VASP, in r²SCAN+rVV10, 6 runs (16 to 60 atoms): 620 to 4,152 s each on 32 vCPUs (AMD EPYC).", "single points in VASP, in rev-vdW-DF2, with spin (60 atoms): 1,059 s on 32 vCPUs (AMD EPYC).", "single points in VASP, in rev-vdW-DF2, optB88-vdW, BEEF-vdW, 7 runs (16 to 36 atoms): 1,169 to 4,266 s each on 16 vCPUs (AMD EPYC, Intel Xeon).", "search over packings with the learned potential PET-MAD-S and D3, 2 runs (32 to 36 atoms): 152 to 219 s each on 16 vCPUs (AMD EPYC).", "single points in VASP, in rev-vdW-DF2, with spin, 2 runs (32 to 36 atoms): 538 to 648 s each on 16 vCPUs (AMD EPYC, Intel Xeon)."]}